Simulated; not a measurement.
{"material": "P-42₁m AgYTe₂(001) on P3₁21 GeO₂(10-11)", "family": "junctions of semiconductors and insulators", "design": {"substrate": "GeO2 P3_121", "film": "AgYTe2", "fit": 1}, "method": "One abrupt interface between two stoichiometric slabs in vacuum, at 0 K, with the film strained to the substrate. Indices are on the axes of each space group's standard setting. Each crystal was relaxed beforehand in r²SCAN+rVV10 in VASP. The learned potential PET-MAD ranked its faces and endings, and with D3 chose the arrangement, and but for magnetic metals and some other magnets set the film's thinning and inner displacements and each slab's far face, which DFT holds as they are. r²SCAN+rVV10 in our DFT code (PAW, 480 eV, dipole correction) relaxed up to 6 Å on each side of the interface, and the same atoms of each slab alone, for up to three pairs of endings. The values are those of the pair with the highest work of separation less the cost of its two cuts, which is the potential's less what the bare slabs gain in DFT. That pair's bare substrate is then looked up in a table, made once beforehand, of the slabs that this library's calculations relaxed for the same cut of that face. The lowest in the same cell and on the same k-mesh is taken, unless one on another mesh, or in a smaller cell that tiles this one, is clearly lower. Any with more paired anions is passed over. The table's slab is run as it stands, in this cell and on this k-mesh, and here it's 0.43 J/m² lower than the search's own. So the work of separation, the substrate's bare levels and the dipole are that slab's. The bare film is the search's own, and may not be its lowest. The field that carries the joined cell's band edges to the interface is still fitted with the search's own slab. Band edges are those of the unstrained bulk crystals in HSE06, plus any spin–orbit shift, lined up by the atoms' potentials in each slab's middle, and followed to the interface along any field there. The spin–orbit shifts of GeO₂ and AgYTe₂ are from r²SCAN in VASP. A bare slab's levels follow its field only until a band edge reaches the Fermi level, but the dipole follows it all the way, as the joined cell's levels do.", "check_against_measurements": {"summary": "The valence offsets were compared with published measurements on 103 pairs, whatever face was measured, and the conduction offsets on 40, many of them derived from measured gaps. They were 0.91 and 0.93 eV off (root mean square). Half of the valence offsets were within 0.38 eV, but 19 missed by over 1 eV, and the worst by 3.9 eV. Sorted afterwards, those with a face that is said to be made neutral by a partly filled plane, or with a warning of a field, did no better than predicting no change, and those with a gap of over 6 eV were about 1.2 eV off. The work and the dipole are unchecked. About a fifth of the library was added after this comparison: most of its magnets, ordered alloys and semimetals, every crystal of over 24 atoms, and those with Pr, Nd or a noble gas.", "properties": {"valence offset": {"bar": "missed, with a mean error in a change of 0.92 eV, against a bar of 0.35 and 1.76 for predicting no change", "least_change_taken_as_resolved": "0.95 eV"}, "conduction offset": {"bar": "missed, with a mean error in a change of 0.70 eV, against a bar of 0.35 and 1.42 for predicting no change", "least_change_taken_as_resolved": "0.95 eV"}}}, "warnings": ["Nothing tests how far the two crystals would react in time, or whether this interface could be grown. Other faces, endings or oxygen contents can give very different values."], "caution": "Some of these results are doubtful; see the notes after them.", "substrate": {"formula": "GeO2", "space_group": "P3_121", "lattice_lengths_A": [4.927, 4.927, 5.651], "face": "(10-11)", "cells_in_the_ending": 1, "outer_planes_before_relaxing": "O, GeO at 0.9 Å, GeO₂ at 1.3 Å, GeO at 1.8 Å", "on_the_relaxed_bare_face": "each element's outermost atom lies at a depth of 0.0 Å for O and 1.1 Å for Ge", "hse06_gap_eV": 5.43, "r2scan_rvv10_gap_without_spin_orbit_coupling_eV": 4.14, "spin_orbit_coupling_included": true, "bare_ionisation_energy_eV": 9.49, "bare_electron_affinity_eV": 4.06}, "film": {"formula": "AgYTe2", "space_group": "P-42_1m", "lattice_lengths_A": [7.124, 7.124, 4.634], "face": "(001)", "cells_in_the_ending": 1, "outer_planes_before_relaxing": "Te₂, Y at 0.4 Å, Ag₂ at 1.3 Å, Y at 2.3 Å", "on_the_relaxed_bare_face": "each element's outermost atom lies at a depth of 0.0 Å for Te, 0.8 Å for Y and 1.3 Å for Ag", "note": "The lattice lengths are the unstrained crystal's, and the bare levels the strained film's.", "hse06_gap_eV": 1.42, "r2scan_rvv10_gap_without_spin_orbit_coupling_eV": 1.08, "spin_orbit_coupling_included": true, "bare_ionisation_energy_eV": 5.1, "bare_electron_affinity_eV": 3.68}, "fit": "2 cells of AgYTe₂(001) on 3 of GeO₂(10-11), with [110] along [1-10-1], in 104.7 Å² and 242 atoms; the film is strained by +3.8% and −0.6% in the plane and −1.8% along its normal", "values": {"valence_offset_eV": 3.86, "conduction_offset_eV": -0.15, "work_of_separation_J_per_m2": 0.83, "shortest_distance_across_A": 2.06, "interface_dipole_eV": -0.58, "alignment": "between types I and II, as the two conduction edges are nearly level"}, "standard_errors": {}, "definitions": {"valence_offset_eV": "The film's valence edge less the substrate's.", "conduction_offset_eV": "The film's conduction edge less the substrate's.", "work_of_separation_J_per_m2": "The energy to part the interface into two relaxed slabs, with the film still strained.", "shortest_distance_across_A": "The shortest distance between an atom of the substrate and one of the film.", "interface_dipole_eV": "How far joining raises the film's levels against the substrate's, from where a common vacuum level puts them."}, "search": ["the learned potential PET-MAD, with D3's dispersion, relaxed 32 placings, and has a work of separation of 1.26 J/m² for this one, against its own bare slabs", "GeO₂ ends, before relaxing and in one cell of its face, in O, GeO at 0.9 Å, GeO₂ at 1.3 Å, GeO at 1.8 Å", "AgYTe₂ ends, before relaxing and in one cell of its face, in Te₂, Y at 0.4 Å, Ag₂ at 1.3 Å, Y at 2.3 Å"], "other_endings": [], "bonding": "shortest distance across 2.06 Å (Y–O, the film's atom first); contacts within 1.17 times their covalent radii and 0.7 Å of both atoms' shortest: Y–O 4.8 per nm² at 2.06–2.47 Å, Te–Ge 2.9 per nm² at 2.58–2.63 Å", "structure": {"cell_A": [[-7.391, -7.081, 0.0], [7.391, -7.081, 0.0], [0.0, 0.0, 56.0]], "symbols": "O O Ge O Ge O Ge O O O O Ge O Ge O Ge O O O O Ge O Ge O Ge O O O O Ge O Ge O Ge O O O O Ge O Ge O Ge O O O O Ge O Ge O Ge O O O O Ge O Ge O Ge O O O O Ge O Ge O Ge O O O O Ge O Ge O Ge O O O O Ge O Ge O Ge O O O O Ge O Ge O Ge O O O O Ge O Ge O Ge O O O O Ge O Ge O Ge O O O O Ge O Ge O Ge O O O O Ge O Ge O Ge O O O O Ge O Ge O Ge O O O O Ge O Ge O Ge O O O O Ge O Ge O Ge O O Te Te Y Ag Ag Y Te Te Te Te Y Ag Ag Y Te Te Te Te Y Ag Ag Y Te Te Te Te Y Ag Ag Y Te Te Te Te Y Ag Ag Y Te Te Te Te Y Ag Ag Y Te Te Te Te Y Ag Ag Y Te Te Te Te Y Ag Ag Y Te Te Te Te Y Ag Ag Y Te Te Te Te Y Ag Ag Y Te Te", "substrate_atoms": 162, "positions_from_the_learned_potential_A": [[-0.94, -5.15, 7.01], [-2.91, -3.05, 7.72], [1.49, -7.1, 9.11], [-0.14, -1.3, 8.3], [-1.86, -4.42, 8.16], [4.75, -7.35, 8.85], [3.93, -8.9, 8.76], [1.93, -5.46, 9.16], [-1.06, -3.73, 9.64], [3.9, -9.37, 10.47], [6.73, -7.45, 11.06], [-1.31, -4.34, 11.24], [-0.46, -5.86, 11.54], [0.34, -1.8, 11.7], [-2.89, -4.62, 11.92], [1.15, -6.08, 12.13], [-0.74, -3.03, 12.27], [3.76, -8.38, 13.06], [1.3, -6.62, 13.77], [-0.74, -4.89, 14.55], [3.56, -8.86, 14.73], [-3.02, -3.31, 15.02], [0.26, -6.21, 15.11], [-0.56, -2.03, 15.21], [-1.36, -3.56, 15.5], [4.19, -7.54, 15.67], [1.3, -5.81, 16.46], [-1.17, -4.05, 17.17], [4.19, -9.4, 17.96], [1.1, -6.29, 18.13], [-0.56, -0.74, 18.42], [-2.2, -3.64, 18.52], [-0.56, -6.54, 18.62], [3.56, -8.07, 18.91], [1.73, -4.97, 19.08], [-1.17, -3.23, 19.87], [3.76, -8.56, 20.58], [1.8, -6.82, 21.32], [-1.33, -3.71, 21.53], [-0.53, -5.24, 21.82], [0.29, -1.08, 21.95], [-2.99, -3.93, 22.03], [1.14, -5.5, 22.25], [-0.69, -2.41, 22.5], [3.77, -7.95, 23.3], [1.36, -6.08, 23.88], [-0.48, -4.19, 24.86], [3.58, -8.43, 24.96], [-2.88, -2.79, 25.36], [0.53, -5.57, 25.33], [-0.54, -1.42, 25.71], [-1.24, -3.05, 25.98], [-0.58, -6.86, 25.85], [1.71, -5.35, 26.54], [3.99, -5.15, 7.01], [2.02, -3.05, 7.72], [6.42, -7.1, 9.11], [-2.61, -8.38, 8.3], [3.07, -4.42, 8.16], [-5.11, -7.35, 8.85], [1.46, -1.82, 8.76], [-0.54, -12.54, 9.16], [3.87, -3.73, 9.64], [1.43, -2.28, 10.47], [-3.12, -7.45, 11.06], [3.62, -4.34, 11.24], [4.47, -5.86, 11.54], [-2.12, -8.88, 11.7], [2.04, -4.62, 11.92], [6.08, -6.08, 12.13], [-3.2, -10.11, 12.27], [1.3, -1.3, 13.06], [6.22, -6.62, 13.77], [4.19, -4.89, 14.55], [1.1, -1.78, 14.73], [1.91, -3.31, 15.02], [5.19, -6.21, 15.11], [-3.02, -9.11, 15.21], [3.56, -3.56, 15.5], [-5.66, -7.54, 15.67], [-1.17, -12.89, 16.46], [3.76, -4.05, 17.17], [1.73, -2.31, 17.96], [6.03, -6.29, 18.13], [-3.02, -7.82, 18.42], [2.73, -3.64, 18.52], [4.37, -6.54, 18.62], [-6.29, -8.07, 18.91], [-0.74, -12.05, 19.08], [-3.63, -10.32, 19.87], [1.3, -1.47, 20.58], [6.66, -6.8, 21.54], [3.59, -3.71, 21.54], [4.38, -5.22, 21.97], [-2.2, -8.12, 21.9], [1.93, -3.96, 22.01], [-1.35, -12.54, 22.46], [-3.19, -9.44, 22.46], [-6.15, -7.73, 23.38], [-1.22, -12.91, 24.21], [4.06, -4.06, 24.73], [1.04, -1.11, 25.04], [1.96, -2.53, 25.47], [4.94, -5.44, 25.39], [-2.98, -8.26, 25.07], [-3.71, -9.72, 25.69], [4.01, -6.93, 25.77], [4.98, -5.02, 27.07], [1.52, -12.23, 7.01], [-0.45, -10.13, 7.72], [-3.44, -7.1, 9.11], [2.32, -8.38, 8.3], [0.6, -11.5, 8.16], [-0.18, -7.35, 8.85], [-1.0, -8.9, 8.76], [-3.0, -5.46, 9.16], [1.4, -10.81, 9.64], [-1.03, -9.37, 10.47], [1.8, -7.45, 11.06], [1.16, -11.42, 11.24], [-5.39, -5.86, 11.54], [2.81, -8.88, 11.7], [-0.42, -11.7, 11.92], [-3.77, -6.08, 12.13], [1.73, -10.11, 12.27], [-1.17, -8.38, 13.06], [-3.63, -6.62, 13.77], [1.73, -11.97, 14.55], [-1.36, -8.86, 14.73], [-0.56, -10.39, 15.02], [-4.66, -6.21, 15.11], [1.91, -9.11, 15.21], [1.1, -10.64, 15.5], [-0.74, -7.54, 15.67], [-3.63, -5.81, 16.46], [1.3, -11.13, 17.17], [-0.74, -9.4, 17.96], [-3.83, -6.29, 18.13], [1.91, -7.82, 18.42], [0.26, -10.72, 18.52], [-5.49, -6.54, 18.62], [-1.36, -8.07, 18.91], [-3.2, -4.97, 19.08], [1.3, -10.32, 19.87], [-1.17, -8.56, 20.58], [-3.22, -6.8, 21.41], [1.08, -10.79, 21.53], [1.91, -12.3, 21.89], [2.72, -8.18, 21.91], [-0.55, -11.04, 22.09], [-3.81, -5.44, 22.32], [1.69, -9.47, 22.48], [-1.05, -7.68, 23.15], [-3.61, -5.84, 24.02], [1.64, -11.32, 24.87], [-1.26, -8.07, 24.81], [-0.62, -9.66, 25.22], [-4.61, -5.46, 25.37], [1.98, -8.65, 25.67], [0.95, -10.06, 25.89], [-5.65, -6.85, 25.99], [-3.88, -5.21, 26.92], [0.4, -0.97, 48.99], [3.65, -4.97, 48.99], [-1.67, -2.96, 48.18], [2.03, -2.96, 47.69], [5.73, -6.5, 47.67], [-5.37, -6.51, 46.86], [4.16, -8.53, 46.25], [-0.1, -11.56, 46.25], [0.52, -0.88, 44.38], [3.53, -5.06, 44.37], [-1.67, -2.97, 44.03], [2.03, -2.96, 43.08], [5.73, -6.5, 43.1], [-5.36, -6.51, 42.15], [4.22, -8.6, 41.81], [-0.16, -11.49, 41.81], [0.52, -0.88, 39.83], [3.53, -5.06, 39.82], [-1.67, -2.97, 39.48], [2.03, -2.96, 38.53], [5.73, -6.5, 38.55], [-5.36, -6.51, 37.6], [4.22, -8.6, 37.26], [-0.16, -11.49, 37.26], [0.52, -0.88, 35.27], [3.53, -5.06, 35.27], [-1.67, -2.97, 34.93], [2.03, -2.96, 33.98], [5.73, -6.5, 34.0], [-5.36, -6.51, 33.05], [4.18, -8.58, 32.82], [-0.14, -11.49, 32.73], [0.54, -0.66, 30.58], [3.44, -4.81, 30.79], [-1.67, -2.87, 30.57], [1.57, -3.01, 29.34], [5.35, -6.74, 30.36], [-5.02, -6.35, 28.25], [4.17, -8.59, 28.59], [0.29, -11.19, 28.13], [0.4, -8.05, 48.99], [-3.74, -4.97, 48.99], [-1.67, -10.05, 48.18], [2.03, -10.04, 47.69], [-1.67, -6.5, 47.67], [2.03, -6.51, 46.86], [-3.24, -8.53, 46.25], [-0.1, -4.48, 46.25], [0.52, -7.96, 44.38], [-3.86, -5.06, 44.37], [-1.67, -10.05, 44.03], [2.03, -10.04, 43.08], [-1.66, -6.5, 43.1], [2.03, -6.51, 42.15], [-3.17, -8.6, 41.81], [-0.16, -4.41, 41.81], [0.52, -7.96, 39.83], [-3.86, -5.06, 39.82], [-1.67, -10.05, 39.48], [2.03, -10.04, 38.53], [-1.66, -6.5, 38.55], [2.03, -6.51, 37.6], [-3.17, -8.6, 37.26], [-0.16, -4.41, 37.26], [0.52, -7.96, 35.27], [-3.86, -5.06, 35.27], [-1.67, -10.05, 34.93], [2.03, -10.04, 33.98], [-1.66, -6.5, 34.0], [2.03, -6.51, 33.05], [-3.15, -8.6, 32.72], [-0.13, -4.4, 32.78], [0.52, -7.79, 30.62], [-3.71, -5.19, 30.8], [-1.48, -9.99, 30.45], [2.17, -10.05, 29.8], [-1.75, -6.73, 29.4], [3.19, -5.92, 27.83], [-3.39, -9.01, 28.22], [-0.64, -4.3, 28.21]], "relaxed_positions_A": [[-0.94, -5.15, 7.01], [-2.91, -3.05, 7.72], [1.49, -7.1, 9.11], [-0.14, -1.3, 8.3], [-1.86, -4.42, 8.16], [4.75, -7.35, 8.85], [3.93, -8.9, 8.76], [1.93, -5.46, 9.16], [-1.06, -3.73, 9.64], [3.9, -9.37, 10.47], [6.73, -7.45, 11.06], [-1.31, -4.34, 11.24], [-0.46, -5.86, 11.54], [0.34, -1.8, 11.7], [-2.89, -4.62, 11.92], [1.15, -6.08, 12.13], [-0.74, -3.03, 12.27], [3.76, -8.38, 13.06], [1.3, -6.62, 13.77], [-0.74, -4.89, 14.55], [3.56, -8.86, 14.73], [-3.02, -3.31, 15.02], [0.26, -6.21, 15.11], [-0.56, -2.03, 15.21], [-1.36, -3.56, 15.5], [4.19, -7.54, 15.67], [1.3, -5.81, 16.46], [-1.17, -4.05, 17.17], [4.19, -9.4, 17.96], [1.1, -6.29, 18.13], [-0.56, -0.74, 18.42], [-2.2, -3.64, 18.52], [-0.56, -6.54, 18.62], [3.56, -8.07, 18.91], [1.73, -4.97, 19.08], [-1.17, -3.23, 19.87], [3.76, -8.56, 20.58], [1.8, -6.82, 21.31], [-1.33, -3.71, 21.54], [-0.53, -5.24, 21.79], [0.29, -1.06, 21.96], [-2.99, -3.94, 22.01], [1.13, -5.51, 22.25], [-0.69, -2.4, 22.49], [3.79, -7.95, 23.29], [1.36, -6.09, 23.87], [-0.48, -4.23, 24.83], [3.6, -8.45, 24.96], [-2.87, -2.82, 25.3], [0.54, -5.58, 25.33], [-0.54, -1.44, 25.66], [-1.23, -3.07, 25.95], [-0.55, -6.89, 25.84], [1.76, -5.34, 26.51], [3.99, -5.15, 7.01], [2.02, -3.05, 7.72], [6.42, -7.1, 9.11], [-2.61, -8.38, 8.3], [3.07, -4.42, 8.16], [-5.11, -7.35, 8.85], [1.46, -1.82, 8.76], [-0.54, -12.54, 9.16], [3.87, -3.73, 9.64], [1.43, -2.28, 10.47], [-3.12, -7.45, 11.06], [3.62, -4.34, 11.24], [4.47, -5.86, 11.54], [-2.12, -8.88, 11.7], [2.04, -4.62, 11.92], [6.08, -6.08, 12.13], [-3.2, -10.11, 12.27], [1.3, -1.3, 13.06], [6.22, -6.62, 13.77], [4.19, -4.89, 14.55], [1.1, -1.78, 14.73], [1.91, -3.31, 15.02], [5.19, -6.21, 15.11], [-3.02, -9.11, 15.21], [3.56, -3.56, 15.5], [-5.66, -7.54, 15.67], [-1.17, -12.89, 16.46], [3.76, -4.05, 17.17], [1.73, -2.31, 17.96], [6.03, -6.29, 18.13], [-3.02, -7.82, 18.42], [2.73, -3.64, 18.52], [4.37, -6.54, 18.62], [-6.29, -8.07, 18.91], [-0.74, -12.05, 19.08], [-3.63, -10.32, 19.87], [1.3, -1.47, 20.58], [6.65, -6.8, 21.51], [3.59, -3.71, 21.55], [4.39, -5.23, 21.93], [-2.19, -8.12, 21.91], [1.92, -3.97, 21.99], [-1.36, -12.55, 22.45], [-3.2, -9.44, 22.45], [-6.16, -7.7, 23.37], [-1.23, -12.93, 24.18], [4.08, -4.07, 24.68], [1.05, -1.12, 25.03], [1.97, -2.55, 25.36], [4.93, -5.45, 25.37], [-2.97, -8.28, 25.03], [-3.7, -9.75, 25.67], [4.02, -6.94, 25.75], [4.99, -5.01, 27.04], [1.52, -12.23, 7.01], [-0.45, -10.13, 7.72], [-3.44, -7.1, 9.11], [2.32, -8.38, 8.3], [0.6, -11.5, 8.16], [-0.18, -7.35, 8.85], [-1.0, -8.9, 8.76], [-3.0, -5.46, 9.16], [1.4, -10.81, 9.64], [-1.03, -9.37, 10.47], [1.8, -7.45, 11.06], [1.16, -11.42, 11.24], [-5.39, -5.86, 11.54], [2.81, -8.88, 11.7], [-0.42, -11.7, 11.92], [-3.77, -6.08, 12.13], [1.73, -10.11, 12.27], [-1.17, -8.38, 13.06], [-3.63, -6.62, 13.77], [1.73, -11.97, 14.55], [-1.36, -8.86, 14.73], [-0.56, -10.39, 15.02], [-4.66, -6.21, 15.11], [1.91, -9.11, 15.21], [1.1, -10.64, 15.5], [-0.74, -7.54, 15.67], [-3.63, -5.81, 16.46], [1.3, -11.13, 17.17], [-0.74, -9.4, 17.96], [-3.83, -6.29, 18.13], [1.91, -7.82, 18.42], [0.26, -10.72, 18.52], [-5.49, -6.54, 18.62], [-1.36, -8.07, 18.91], [-3.2, -4.97, 19.08], [1.3, -10.32, 19.87], [-1.17, -8.56, 20.58], [-3.21, -6.8, 21.39], [1.08, -10.8, 21.54], [1.91, -12.31, 21.84], [2.73, -8.17, 21.93], [-0.56, -11.05, 22.07], [-3.82, -5.45, 22.31], [1.69, -9.46, 22.48], [-1.04, -7.68, 23.13], [-3.61, -5.86, 24.01], [1.64, -11.34, 24.82], [-1.24, -8.1, 24.81], [-0.6, -9.69, 25.18], [-4.61, -5.48, 25.36], [1.98, -8.67, 25.61], [0.96, -10.09, 25.86], [-5.64, -6.87, 25.98], [-3.87, -5.22, 26.9], [0.41, -0.93, 49.04], [3.66, -4.94, 49.04], [-1.66, -2.93, 48.23], [2.04, -2.93, 47.74], [5.73, -6.47, 47.71], [-5.36, -6.47, 46.91], [4.16, -8.5, 46.3], [-0.09, -11.52, 46.3], [0.53, -0.84, 44.43], [3.53, -5.02, 44.42], [-1.66, -2.93, 44.08], [2.04, -2.93, 43.13], [5.73, -6.47, 43.15], [-5.36, -6.47, 42.2], [4.23, -8.56, 41.86], [-0.15, -11.46, 41.86], [0.53, -0.84, 39.87], [3.53, -5.02, 39.87], [-1.66, -2.93, 39.53], [2.04, -2.93, 38.58], [5.73, -6.47, 38.6], [-5.36, -6.47, 37.65], [4.23, -8.56, 37.3], [-0.15, -11.46, 37.3], [0.53, -0.84, 35.32], [3.53, -5.02, 35.32], [-1.66, -2.93, 34.98], [2.04, -2.93, 34.03], [5.73, -6.47, 34.04], [-5.36, -6.47, 33.1], [4.19, -8.56, 32.83], [-0.13, -11.46, 32.76], [0.57, -0.62, 30.59], [3.45, -4.79, 30.81], [-1.65, -2.84, 30.58], [1.55, -2.99, 29.35], [5.33, -6.76, 30.36], [-4.99, -6.32, 28.29], [4.16, -8.61, 28.54], [0.3, -11.18, 28.11], [0.41, -8.01, 49.04], [-3.73, -4.94, 49.04], [-1.66, -10.01, 48.23], [2.04, -10.01, 47.74], [-1.66, -6.47, 47.71], [2.03, -6.47, 46.91], [-3.23, -8.5, 46.3], [-0.09, -4.44, 46.3], [0.53, -7.92, 44.43], [-3.86, -5.02, 44.42], [-1.66, -10.01, 44.08], [2.04, -10.01, 43.13], [-1.66, -6.47, 43.15], [2.03, -6.47, 42.2], [-3.16, -8.56, 41.86], [-0.15, -4.38, 41.86], [0.53, -7.92, 39.87], [-3.86, -5.02, 39.87], [-1.66, -10.01, 39.53], [2.04, -10.01, 38.58], [-1.66, -6.47, 38.6], [2.03, -6.47, 37.65], [-3.16, -8.56, 37.3], [-0.15, -4.38, 37.3], [0.53, -7.92, 35.32], [-3.86, -5.02, 35.32], [-1.66, -10.01, 34.98], [2.04, -10.01, 34.03], [-1.66, -6.47, 34.04], [2.03, -6.47, 33.1], [-3.15, -8.58, 32.76], [-0.13, -4.35, 32.79], [0.53, -7.78, 30.68], [-3.69, -5.17, 30.83], [-1.49, -9.97, 30.49], [2.17, -10.04, 29.79], [-1.73, -6.72, 29.51], [3.22, -5.91, 27.85], [-3.43, -9.03, 28.19], [-0.63, -4.3, 28.19]], "largest_force_eV_per_A": 0.047}, "notes_on_the_results": {"warnings": ["Alone, the slab of GeO₂ has states deep in its gap, as a face that isn't fully reconstructed does. Its bare levels, the dipole and the work may therefore be far from a real surface's, and so may the line-up where the crystals hardly bond.", "The joined cell has rearranged, moving an atom of O in GeO₂ by 1.3 Å and an atom of Y in AgYTe₂ by 1.5 Å, and another search could end elsewhere.", "The crystals have begun to react or mix, and the values include that. These atoms have lost at least half of their shortest bonds to their own crystal, and are bonded to the other: 1 Y of AgYTe₂ (from Te to O).", "Alone, the slab of GeO₂ has rearranged, moving an atom of O by 2.0 Å. Its bare levels are that slab's, and the work is measured against it.", "The method joins the film to the table's slab again only where under 0.5 J/m² of work is left, so this joined cell is the search's own, and may not be the lowest. A lower one would have a higher work, and could have another line-up and dipole.", "The comparison with measurements had each search's own bare slabs and joined cell, so it doesn't test a work that is found this way."]}, "run_times": ["structure search with the learned potential PET-MAD and D3 (242 atoms): 880 s on 16 vCPUs (AMD EPYC).", "r²SCAN+rVV10 potentials and edges of a bulk crystal in our DFT code, 2 runs (8 to 9 atoms): 4 to 6 s each on 16 vCPUs (AMD EPYC).", "HSE06 band edges of a bulk crystal in our DFT code, 2 runs (8 to 9 atoms): 9 to 19 s each on 16 vCPUs (AMD EPYC).", "r²SCAN+rVV10 relaxation of a slab in our DFT code, 3 runs (80 to 242 atoms): 102 to 866 s each on 16 vCPUs (AMD EPYC).", "r²SCAN+rVV10 single point of a slab in our DFT code, 3 runs (80 to 242 atoms): 46 to 412 s each on 16 vCPUs (AMD EPYC, Intel Xeon).", "r²SCAN+rVV10 single point of the table's slab in our DFT code (162 atoms): 46 s on 16 vCPUs (Intel Xeon).", "HSE06 band edges of GeO₂, at listed points and over the zone, in our DFT code (9 atoms): 12 s on 16 vCPUs (Intel Xeon).", "HSE06 band edges of AgYTe₂, at listed points and over the zone, in our DFT code (8 atoms): 19 s on 16 vCPUs (AMD EPYC)."]}